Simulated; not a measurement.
{"material": "Fm-3m Co₂MnGe(111) on F-43m BN(110)", "family": "metals on semiconductors and insulators", "design": {"substrate": "BN F-43m", "film": "Co2MnGe", "fit": 1}, "method": "One abrupt interface between two stoichiometric slabs in vacuum, at 0 K, with the film strained to the substrate. Indices are on the axes of each space group's standard setting. Each crystal was relaxed beforehand in r²SCAN+rVV10 in VASP. The learned potential PET-MAD ranked its faces and endings, and with D3 chose the arrangement, and but for magnetic metals and some other magnets set the film's thinning and inner displacements and each slab's far face, which DFT holds as they are. r²SCAN+rVV10 in our DFT code (PAW, 480 eV, dipole correction) relaxed up to 6 Å on each side of the interface, and the same atoms of each slab alone, for up to three pairs of endings. The values are those of the pair with the highest work of separation less the cost of its two cuts, which is the potential's less what the bare slabs gain in DFT. Band edges are those of the unstrained bulk crystals in HSE06, plus any spin–orbit shift from r²SCAN in VASP, lined up by the atoms' potentials in each slab's middle, and followed to the interface along any field there.", "check_against_measurements": {"summary": "The barriers were compared with published measurements on 249 pairs, whatever face was measured and with a pair's two barriers related by its measured gap, and were 0.45 eV off for electrons and 0.53 for holes (root mean square), with the largest misses on wide gaps. Their differences between two substrates under one metal beat predicting none, though for electrons only narrowly without the gaps of over 5 eV, but those between two metals on one substrate didn't: they were 0.44 eV off against 0.38, though 70% of those measured at 0.2 eV or more had the right sign. The works were compared with those of 62 pairs, mostly from liquid drops on ceramics or glass and then raised by 28% (the median by which the solid metals' calculated surface energies exceed their liquids' measured surface tensions), and were 0.76 J/m² too high on average, most of all on nitrides, SiC and diamond, and their differences were worse than predicting none (1.04 against 0.54 J/m²). The dipole is unchecked. Where two metals' barriers were calculated to differ by 0.65 eV or more, the measured difference was typically a third of that, so a ranking of metals is the calculation's, and may not hold in real contacts. The 25 electron barriers that were calculated at 0.6 eV or less, with 1.5 eV or more for holes, were 0.5 eV too low on average. About a fifth of the library was added after this comparison: most of its magnets, ordered alloys and semimetals, every crystal of over 24 atoms, and those with Pr, Nd or a noble gas. Eleven electron barriers with those metals, seven of them Cr's, were then 0.77 eV off, or 0.43 without Cr on BN, which was 2.2 eV too low. Three more were stopped unfinished.", "properties": {"electron barrier": {"bar": "missed, with an error in a change of substrate of 0.63 eV, against a bar of 0.40 and 1.31 for predicting no change", "least_change_taken_as_resolved": "0.65 eV"}, "hole barrier": {"bar": "missed, with an error in a change of substrate of 0.80 eV, against a bar of 0.40 and 1.71 for predicting no change", "least_change_taken_as_resolved": "0.8 eV"}}, "failed": {"a barrier's change between two metals on one substrate": "an error of 0.44 eV, against a bar of 0.40 and 0.38 for predicting no change", "work of separation": "an error in a change of 1.04 J/m², against a bar of 0.45 and 0.54 for predicting no change"}}, "known_limit": "Against measurements of liquid metals on crystals with a gap, this method's works of separation did worse than predicting no change. They are those of ideal, clean faces, and can be many times the measured ones, above all on diamond, SiC and nitrides. Our DFT code often warns that a k-mesh, which is shifted off Γ, lacks the crystal's symmetry. For 107 bulk crystals with that warning, the HSE06 gaps were within 0.1 eV of VASP's. Its effect on the slabs is untested.", "warnings": ["r²SCAN often makes a magnetic metal's moments too large, as it may Co₂MnGe's.", "Nothing tests how far the two crystals would react in time, or whether this interface could be grown. Other faces, endings or oxygen contents can give very different values."], "substrate": {"formula": "BN", "space_group": "F-43m", "lattice_lengths_A": [3.611, 3.611, 3.611], "face": "(110)", "cells_in_the_ending": 1, "outer_planes_before_relaxing": "BN, BN at 1.3 Å, BN at 2.6 Å", "on_the_relaxed_bare_face": "each element's outermost atom lies at a depth of 0.0 Å for N and 0.2 Å for B", "hse06_gap_eV": 5.79, "r2scan_rvv10_gap_without_spin_orbit_coupling_eV": 4.96, "spin_orbit_coupling_included": false, "bare_ionisation_energy_eV": 7.94, "bare_electron_affinity_eV": 2.15}, "film": {"formula": "Co2MnGe", "space_group": "Fm-3m", "lattice_lengths_A": [5.669, 5.669, 5.669], "face": "(111)", "cells_in_the_ending": 1, "outer_planes_before_relaxing": "Co, Mn at 0.8 Å, Co at 1.6 Å, Ge at 2.5 Å", "on_the_relaxed_bare_face": "each element's outermost atom lies at a depth of 0.0 Å for Co, 0.8 Å for Mn and 2.4 Å for Ge", "note": "The lattice lengths are the unstrained crystal's, and the bare levels the strained film's.", "bare_work_function_eV": 4.05}, "fit": "4 cells of Co₂MnGe(111) on 6 of BN(110), with [1-21] along [001], in 55.3 Å² and 196 atoms; the film is strained by +4.0% and −4.5% in the plane and +0.3% along its normal", "values": {"electron_barrier_eV": 2.96, "hole_barrier_eV": 2.83, "work_of_separation_J_per_m2": 2.41, "shortest_distance_across_A": 1.96, "interface_dipole_eV": -1.06}, "standard_errors": {}, "definitions": {"electron_barrier_eV": "The substrate's conduction edge less the Fermi level.", "hole_barrier_eV": "The Fermi level less the substrate's valence edge.", "work_of_separation_J_per_m2": "The energy to part the interface into two relaxed slabs, with the film still strained.", "shortest_distance_across_A": "The shortest distance between an atom of the substrate and one of the film.", "interface_dipole_eV": "How far joining raises the film's levels against the substrate's, from where a common vacuum level puts them."}, "search": ["the learned potential PET-MAD, with D3's dispersion, relaxed 32 placings of 2 pairs of endings, and has a work of separation of 2.64 J/m² for this one", "BN ends, before relaxing and in one cell of its face, in BN, BN at 1.3 Å, BN at 2.6 Å", "Co₂MnGe ends, before relaxing and in one cell of its face, in Co, Mn at 0.8 Å, Co at 1.6 Å, Ge at 2.5 Å", "the potential has no spin, and was given Ni in place of Co and Cr in place of Mn", "in the search, magnetic Co₂MnGe kept its bulk's structure throughout"], "other_endings": [], "bonding": "shortest distance across 1.96 Å (Co–N, the film's atom first); contacts within 1.17 times their covalent radii and 0.7 Å of both atoms' shortest: Co–N 7.2 per nm² at 1.96–2.16 Å, Mn–N 7.2 per nm² at 2.09–2.40 Å, Co–B 7.2 per nm² at 2.13–2.30 Å, Mn–B 7.2 per nm² at 2.25–2.54 Å", "magnetism": ["bulk Co₂MnGe is ferromagnetic, with 1.0 µB on Co and 3.2 µB on Mn and 5.0 µB for each formula unit, which came lowest from 10 collinear starts in VASP's r²SCAN before it was relaxed, by 159 meV for each magnetic atom; longer and non-collinear orders weren't tried, and the real crystal's may differ", "in our DFT code's spheres, which differ from VASP's, its magnetic atoms nearest the interface have 2.8 to 3.1 µB on Mn and 1.2 to 1.5 µB on Co, against 3.3 µB on Mn and 1.7 µB on Co at the bare face; inside the slab they have 3.2 µB on Mn and 1.0 µB on Co", "with spins started as in the bulk, the joined cell has 81.6 µB, and its parts 84.7"], "moments_of_the_structures_atoms_bohr_magnetons": [-0.0, -0.0, -0.0, -0.0, -0.0, -0.0, -0.0, -0.0, -0.0, -0.0, -0.0, -0.0, -0.0, -0.0, -0.0, -0.0, -0.0, -0.0, -0.0, -0.01, -0.07, 0.01, -0.0, 0.0, -0.0, -0.0, -0.0, -0.0, 0.0, -0.0, -0.0, -0.0, 0.0, -0.0, -0.0, -0.0, 0.0, -0.0, -0.0, 0.0, -0.0, -0.0, -0.01, 0.0, -0.0, 0.0, 0.0, 0.0, 0.0, -0.0, 0.0, -0.0, -0.0, -0.0, 0.0, -0.0, -0.0, -0.0, -0.0, -0.0, -0.0, -0.0, -0.0, 0.01, -0.02, 0.0, -0.0, -0.0, -0.0, -0.0, -0.0, -0.0, -0.0, -0.0, -0.0, -0.0, -0.0, -0.0, -0.0, -0.0, -0.0, -0.0, -0.0, -0.0, 0.0, 0.0, -0.02, 0.01, -0.0, -0.0, -0.0, 0.0, -0.0, -0.0, -0.0, -0.0, -0.0, -0.0, -0.0, -0.0, -0.0, -0.0, -0.0, -0.0, -0.0, -0.0, -0.01, -0.0, -0.0, -0.01, -0.0, -0.0, -0.0, -0.0, -0.0, -0.0, -0.0, -0.0, -0.0, -0.0, -0.0, -0.0, -0.0, -0.0, -0.0, -0.0, -0.0, -0.0, -0.01, -0.0, -0.05, 0.0, -0.1, 1.05, 3.16, 1.1, -0.04, 1.06, 3.15, 1.01, -0.04, 1.1, 3.13, 1.0, -0.04, 1.19, 3.06, 1.24, -0.1, 1.05, 3.16, 1.1, -0.04, 1.06, 3.15, 1.01, -0.04, 1.1, 3.14, 1.0, -0.05, 1.24, 2.89, 1.3, -0.1, 1.05, 3.16, 1.1, -0.04, 1.06, 3.15, 1.0, -0.04, 1.1, 3.15, 1.0, -0.04, 1.24, 2.81, 1.35, -0.1, 1.05, 3.16, 1.1, -0.04, 1.06, 3.15, 1.01, -0.04, 1.1, 3.14, 1.01, -0.04, 1.29, 3.1, 1.46], "structure": {"cell_A": [[0.0, 7.221, 0.0], [-7.659, 0.0, 0.0], [0.0, 0.0, 40.32]], "symbols": "B N B N B N B N B N B N B N B N B N B N B N B N B N B N B N B N B N B N B N B N B N B N B N B N B N B N B N B N B N B N B N B N B N B N B N B N B N B N B N B N B N B N B N B N B N B N B N B N B N B N B N B N B N B N B N B N B N B N B N B N B N B N B N B N B N B N Ge Co Mn Co Ge Co Mn Co Ge Co Mn Co Ge Co Mn Co Ge Co Mn Co Ge Co Mn Co Ge Co Mn Co Ge Co Mn Co Ge Co Mn Co Ge Co Mn Co Ge Co Mn Co Ge Co Mn Co Ge Co Mn Co Ge Co Mn Co Ge Co Mn Co Ge Co Mn Co", "substrate_atoms": 132, "positions_from_the_learned_potential_A": [[-5.11, 3.42, 7.2], [-3.83, 2.76, 6.98], [-3.83, 1.8, 8.2], [-5.11, 0.92, 8.22], [-5.11, 7.22, 9.55], [-3.83, 2.71, 9.53], [-3.83, 1.81, 10.8], [-5.11, 0.9, 10.8], [-5.11, 3.61, 12.07], [-3.83, 2.71, 12.07], [-3.83, 1.81, 13.35], [-5.11, 0.9, 13.35], [-5.11, 0.0, 14.63], [-3.83, 2.71, 14.63], [-3.83, 1.81, 15.9], [-5.11, 0.9, 15.9], [-5.11, 7.22, 17.16], [-3.83, 2.71, 17.18], [-3.83, 1.79, 18.46], [-5.11, 0.9, 18.45], [-5.1, 7.16, 19.69], [-3.85, 2.74, 19.71], [-5.11, 7.03, 7.2], [-3.83, 6.38, 6.98], [-3.83, 5.41, 8.2], [-5.11, 4.53, 8.22], [-5.11, 3.61, 9.55], [-3.83, 6.32, 9.53], [-3.83, 5.42, 10.8], [-5.11, 4.51, 10.8], [-5.11, 7.22, 12.07], [-3.83, 6.32, 12.07], [-3.83, 5.42, 13.35], [-5.11, 4.51, 13.35], [-5.11, 3.61, 14.63], [-3.83, 6.32, 14.63], [-3.83, 5.42, 15.9], [-5.11, 4.51, 15.9], [-5.11, 3.61, 17.16], [-3.83, 6.32, 17.17], [-3.82, 5.43, 18.44], [-5.11, 4.54, 18.48], [-5.1, 3.51, 19.58], [-3.8, 6.36, 19.67], [-2.55, 3.42, 7.2], [-1.28, 2.76, 6.98], [-1.28, 1.8, 8.2], [-2.55, 0.92, 8.22], [-2.55, 7.22, 9.55], [-1.28, 2.71, 9.53], [-1.28, 1.81, 10.8], [-2.55, 0.9, 10.8], [-2.55, 3.61, 12.07], [-1.28, 2.71, 12.07], [-1.28, 1.81, 13.35], [-2.55, 0.9, 13.35], [-2.55, 0.0, 14.63], [-1.28, 2.71, 14.63], [-1.28, 1.81, 15.9], [-2.55, 0.9, 15.9], [-2.55, 0.0, 17.16], [-1.28, 2.71, 17.16], [-1.28, 1.83, 18.43], [-2.55, 0.93, 18.45], [-2.52, 7.17, 19.66], [-1.3, 2.75, 19.66], [-2.55, 7.03, 7.2], [-1.28, 6.38, 6.98], [-1.28, 5.41, 8.2], [-2.55, 4.53, 8.22], [-2.55, 3.61, 9.55], [-1.28, 6.32, 9.53], [-1.28, 5.42, 10.8], [-2.55, 4.51, 10.8], [-2.55, 7.22, 12.07], [-1.28, 6.32, 12.07], [-1.28, 5.42, 13.35], [-2.55, 4.51, 13.35], [-2.55, 3.61, 14.63], [-1.28, 6.32, 14.63], [-1.28, 5.42, 15.9], [-2.55, 4.51, 15.9], [-2.55, 3.61, 17.16], [-1.28, 6.32, 17.18], [-1.28, 5.4, 18.46], [-2.56, 4.54, 18.45], [-2.59, 3.56, 19.66], [-1.26, 6.35, 19.7], [-0.0, 3.42, 7.2], [-6.38, 2.76, 6.98], [-6.38, 1.8, 8.2], [-0.0, 0.92, 8.22], [-7.66, 7.22, 9.55], [-6.38, 2.71, 9.53], [-6.38, 1.81, 10.8], [-7.66, 0.9, 10.8], [0.0, 3.61, 12.07], [-6.38, 2.71, 12.07], [-6.38, 1.81, 13.35], [-7.66, 0.9, 13.35], [-7.66, 0.0, 14.63], [-6.38, 2.71, 14.63], [-6.38, 1.81, 15.9], [0.0, 0.9, 15.9], [-0.0, 7.22, 17.16], [-6.38, 2.71, 17.18], [-6.38, 1.8, 18.45], [-7.66, 0.93, 18.47], [-0.02, 7.13, 19.59], [-6.36, 2.73, 19.73], [-0.0, 7.03, 7.2], [-6.38, 6.38, 6.98], [-6.38, 5.41, 8.2], [-0.0, 4.53, 8.22], [-7.66, 3.61, 9.55], [-6.38, 6.32, 9.53], [-6.38, 5.42, 10.8], [-7.66, 4.51, 10.8], [0.0, 7.22, 12.07], [-6.38, 6.32, 12.07], [-6.38, 5.42, 13.35], [-7.66, 4.51, 13.35], [-7.66, 3.61, 14.63], [-6.38, 6.32, 14.63], [-6.38, 5.42, 15.9], [0.0, 4.51, 15.9], [-0.0, 3.61, 17.16], [-6.38, 6.32, 17.18], [-6.39, 5.41, 18.45], [-7.66, 4.52, 18.45], [-0.0, 3.55, 19.69], [-6.41, 6.34, 19.72], [-1.55, 1.51, 33.34], [-7.29, 0.3, 32.52], [-7.29, 2.71, 31.7], [-1.55, 1.51, 30.88], [-7.29, 0.3, 30.06], [-7.29, 2.71, 29.24], [-1.55, 1.51, 28.42], [-7.29, 0.3, 27.6], [-7.29, 2.71, 26.78], [-1.55, 1.51, 25.96], [-7.29, 0.3, 25.13], [-7.29, 2.71, 24.31], [-1.55, 1.51, 23.49], [-7.29, 0.3, 22.67], [-7.29, 2.71, 21.85], [-1.55, 1.51, 21.03], [-5.38, 1.51, 33.34], [-3.46, 0.3, 32.52], [-3.46, 2.71, 31.7], [-5.38, 1.51, 30.88], [-3.46, 0.3, 30.06], [-3.46, 2.71, 29.24], [-5.38, 1.51, 28.42], [-3.46, 0.3, 27.6], [-3.46, 2.71, 26.78], [-5.38, 1.51, 25.96], [-3.46, 0.3, 25.13], [-3.46, 2.71, 24.31], [-5.38, 1.51, 23.49], [-3.46, 0.3, 22.67], [-3.46, 2.71, 21.85], [-5.38, 1.51, 21.03], [-3.46, 5.12, 33.34], [-1.55, 3.91, 32.52], [-1.55, 6.32, 31.7], [-3.46, 5.12, 30.88], [-1.55, 3.91, 30.06], [-1.55, 6.32, 29.24], [-3.46, 5.12, 28.42], [-1.55, 3.91, 27.6], [-1.55, 6.32, 26.78], [-3.46, 5.12, 25.96], [-1.55, 3.91, 25.13], [-1.55, 6.32, 24.31], [-3.46, 5.12, 23.49], [-1.55, 3.91, 22.67], [-1.55, 6.32, 21.85], [-3.46, 5.12, 21.03], [-7.29, 5.12, 33.34], [-5.38, 3.91, 32.52], [-5.38, 6.32, 31.7], [-7.29, 5.12, 30.88], [-5.38, 3.91, 30.06], [-5.38, 6.32, 29.24], [-7.29, 5.12, 28.42], [-5.38, 3.91, 27.6], [-5.38, 6.32, 26.78], [-7.29, 5.12, 25.96], [-5.38, 3.91, 25.13], [-5.38, 6.32, 24.31], [-7.29, 5.12, 23.49], [-5.38, 3.91, 22.67], [-5.38, 6.32, 21.85], [-7.29, 5.12, 21.03]], "relaxed_positions_A": [[-5.11, 3.42, 7.2], [-3.83, 2.76, 6.98], [-3.83, 1.8, 8.2], [-5.11, 0.92, 8.22], [-5.11, 7.22, 9.55], [-3.83, 2.71, 9.53], [-3.83, 1.81, 10.8], [-5.11, 0.9, 10.8], [-5.11, 3.61, 12.07], [-3.83, 2.71, 12.07], [-3.83, 1.81, 13.35], [-5.11, 0.9, 13.35], [-5.11, 0.0, 14.63], [-3.83, 2.71, 14.63], [-3.83, 1.81, 15.9], [-5.11, 0.9, 15.9], [-5.11, 7.22, 17.17], [-3.83, 2.71, 17.18], [-3.83, 1.79, 18.47], [-5.11, 0.9, 18.44], [-5.11, 7.19, 19.7], [-3.85, 2.73, 19.73], [-5.11, 7.03, 7.2], [-3.83, 6.38, 6.98], [-3.83, 5.41, 8.2], [-5.11, 4.53, 8.22], [-5.11, 3.61, 9.55], [-3.83, 6.32, 9.53], [-3.83, 5.42, 10.8], [-5.11, 4.51, 10.8], [-5.11, 7.22, 12.07], [-3.83, 6.32, 12.07], [-3.83, 5.42, 13.35], [-5.11, 4.51, 13.35], [-5.11, 3.61, 14.63], [-3.83, 6.32, 14.63], [-3.83, 5.42, 15.9], [-5.11, 4.51, 15.9], [-5.11, 3.6, 17.17], [-3.83, 6.32, 17.17], [-3.83, 5.42, 18.47], [-5.11, 4.53, 18.48], [-5.11, 3.51, 19.61], [-3.83, 6.35, 19.7], [-2.55, 3.42, 7.2], [-1.28, 2.76, 6.98], [-1.28, 1.8, 8.2], [-2.55, 0.92, 8.22], [-2.55, 7.22, 9.55], [-1.28, 2.71, 9.53], [-1.28, 1.81, 10.8], [-2.55, 0.9, 10.8], [-2.55, 3.61, 12.07], [-1.28, 2.71, 12.07], [-1.28, 1.81, 13.35], [-2.55, 0.9, 13.35], [-2.55, 0.0, 14.63], [-1.28, 2.71, 14.63], [-1.28, 1.81, 15.9], [-2.55, 0.9, 15.9], [-2.56, -0.0, 17.18], [-1.28, 2.71, 17.17], [-1.28, 1.82, 18.46], [-2.56, 0.92, 18.47], [-2.55, 7.18, 19.7], [-1.28, 2.73, 19.69], [-2.55, 7.03, 7.2], [-1.28, 6.38, 6.98], [-1.28, 5.41, 8.2], [-2.55, 4.53, 8.22], [-2.55, 3.61, 9.55], [-1.28, 6.32, 9.53], [-1.28, 5.42, 10.8], [-2.55, 4.51, 10.8], [-2.55, 7.22, 12.07], [-1.28, 6.32, 12.07], [-1.28, 5.42, 13.35], [-2.55, 4.51, 13.35], [-2.55, 3.61, 14.63], [-1.28, 6.32, 14.63], [-1.28, 5.42, 15.9], [-2.55, 4.51, 15.9], [-2.55, 3.61, 17.18], [-1.28, 6.32, 17.19], [-1.28, 5.39, 18.47], [-2.55, 4.52, 18.47], [-2.56, 3.56, 19.71], [-1.27, 6.36, 19.73], [-0.0, 3.42, 7.2], [-6.38, 2.76, 6.98], [-6.38, 1.8, 8.2], [-0.0, 0.92, 8.22], [-7.66, 7.22, 9.55], [-6.38, 2.71, 9.53], [-6.38, 1.81, 10.8], [-7.66, 0.9, 10.8], [0.0, 3.61, 12.07], [-6.38, 2.71, 12.07], [-6.38, 1.81, 13.35], [-7.66, 0.9, 13.35], [-7.66, 0.0, 14.63], [-6.38, 2.71, 14.63], [-6.38, 1.81, 15.9], [0.0, 0.9, 15.9], [-0.0, 7.21, 17.17], [-6.38, 2.71, 17.18], [-6.38, 1.79, 18.46], [-7.66, 0.92, 18.47], [0.0, 7.13, 19.61], [-6.36, 2.71, 19.71], [-0.0, 7.03, 7.2], [-6.38, 6.38, 6.98], [-6.38, 5.41, 8.2], [-0.0, 4.53, 8.22], [-7.66, 3.61, 9.55], [-6.38, 6.32, 9.53], [-6.38, 5.42, 10.8], [-7.66, 4.51, 10.8], [0.0, 7.22, 12.07], [-6.38, 6.32, 12.07], [-6.38, 5.42, 13.35], [-7.66, 4.51, 13.35], [-7.66, 3.61, 14.63], [-6.38, 6.32, 14.63], [-6.38, 5.42, 15.9], [0.0, 4.51, 15.9], [-0.0, 3.61, 17.17], [-6.38, 6.32, 17.17], [-6.39, 5.41, 18.46], [-7.66, 4.51, 18.45], [0.0, 3.56, 19.7], [-6.41, 6.33, 19.71], [-1.46, 1.74, 33.31], [-7.2, 0.54, 32.49], [-7.2, 2.95, 31.66], [-1.46, 1.74, 30.84], [-7.2, 0.54, 30.02], [-7.2, 2.95, 29.2], [-1.46, 1.74, 28.38], [-7.2, 0.54, 27.56], [-7.2, 2.95, 26.74], [-1.46, 1.72, 25.92], [-7.2, 0.47, 25.1], [-7.2, 2.84, 24.26], [-1.45, 1.63, 23.51], [-7.22, 0.4, 22.63], [-7.2, 2.72, 21.79], [-1.52, 1.42, 21.14], [-5.29, 1.74, 33.31], [-3.37, 0.54, 32.49], [-3.37, 2.95, 31.66], [-5.29, 1.74, 30.84], [-3.37, 0.54, 30.02], [-3.37, 2.95, 29.2], [-5.29, 1.74, 28.38], [-3.37, 0.54, 27.56], [-3.37, 2.95, 26.74], [-5.29, 1.71, 25.92], [-3.37, 0.47, 25.1], [-3.38, 2.84, 24.26], [-5.29, 1.61, 23.49], [-3.33, 0.39, 22.61], [-3.41, 2.77, 21.83], [-5.27, 1.53, 21.15], [-3.37, 5.35, 33.31], [-1.46, 4.15, 32.49], [-1.46, 6.56, 31.66], [-3.37, 5.35, 30.84], [-1.46, 4.15, 30.02], [-1.46, 6.56, 29.2], [-3.37, 5.35, 28.38], [-1.46, 4.15, 27.56], [-1.46, 6.56, 26.74], [-3.37, 5.33, 25.92], [-1.46, 4.08, 25.09], [-1.46, 6.45, 24.26], [-3.38, 5.23, 23.5], [-1.45, 4.0, 22.62], [-1.42, 6.33, 21.81], [-3.37, 5.07, 21.13], [-7.2, 5.35, 33.31], [-5.29, 4.15, 32.49], [-5.29, 6.56, 31.66], [-7.2, 5.35, 30.84], [-5.29, 4.15, 30.02], [-5.29, 6.56, 29.2], [-7.2, 5.35, 28.38], [-5.29, 4.15, 27.56], [-5.29, 6.56, 26.74], [-7.21, 5.33, 25.93], [-5.29, 4.08, 25.1], [-5.28, 6.45, 24.28], [-7.21, 5.24, 23.52], [-5.3, 4.05, 22.6], [-5.29, 6.44, 21.82], [-7.13, 5.07, 21.14]], "largest_force_eV_per_A": 0.052}, "run_times": ["structure search with the learned potential PET-MAD and D3 (196 atoms): 1,052 s on 16 vCPUs (AMD EPYC).", "r²SCAN+rVV10 potentials and edges of a bulk crystal in our DFT code (2 atoms): 5 s on 16 vCPUs (AMD EPYC).", "HSE06 band edges of a bulk crystal in our DFT code (2 atoms): 6 s on 16 vCPUs (AMD EPYC).", "r²SCAN+rVV10 relaxation of a slab in our DFT code, 4 runs (64 to 196 atoms): 86 to 2,525 s each on 16 vCPUs (AMD EPYC, Intel Xeon).", "r²SCAN+rVV10 single point of a slab in our DFT code (196 atoms): 769 s on 60 vCPUs (Intel Xeon).", "r²SCAN+rVV10 single point of a slab in our DFT code, 2 runs (64 to 132 atoms): 58 to 247 s each on 16 vCPUs (AMD EPYC, Intel Xeon)."]}